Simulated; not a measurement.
{"material": "I-42d SiO₂(101) on R-3c NaNO₃(0001)", "family": "junctions of semiconductors and insulators", "design": {"substrate": "NaNO3", "film": "SiO2 I-42d", "fit": 1}, "method": "One abrupt interface between two stoichiometric slabs in vacuum, at 0 K, with the film strained to the substrate. Indices are on the axes of each space group's standard setting. Each crystal was relaxed beforehand in r²SCAN+rVV10 in VASP. The learned potential PET-MAD ranked its faces and endings, and with D3 chose the arrangement, and but for magnetic metals and some other magnets set the film's thinning and inner displacements and each slab's far face, which DFT holds as they are. r²SCAN+rVV10 in our DFT code (PAW, 480 eV, dipole correction) relaxed up to 6 Å on each side of the interface, and the same atoms of each slab alone, for up to three pairs of endings. The values are those of the pair with the highest work of separation less the cost of its two cuts, which is the potential's less what the bare slabs gain in DFT. That pair's bare film is then compared, by its shape, with a table, made once beforehand, of the substrates that this library's calculations relaxed for the same cut of its face. Here the most like of them lies clearly above the lowest in a cell that tiles this one, of those with no more paired anions. So the film is also started from that lowest slab, strained to fit, and relaxed and run in the same way as the search's. It ends 0.64 J/m² lower, so the work of separation, the film's bare levels and the dipole are that film's. The field that carries the film's band edges to the interface in the joined cell is still fitted with the search's own film. Band edges are those of the unstrained bulk crystals in HSE06, plus any spin–orbit shift, lined up by the atoms' potentials in each slab's middle, and followed to the interface along any field there.", "check_against_measurements": {"summary": "The valence offsets were compared with published measurements on 103 pairs, whatever face was measured, and the conduction offsets on 40, many of them derived from measured gaps. They were 0.91 and 0.93 eV off (root mean square). Half of the valence offsets were within 0.38 eV, but 19 missed by over 1 eV, and the worst by 3.9 eV. Sorted afterwards, those with a face that is said to be made neutral by a partly filled plane, or with a warning of a field, did no better than predicting no change, and those with a gap of over 6 eV were about 1.2 eV off. The work and the dipole are unchecked. About a fifth of the library was added after this comparison: most of its magnets, ordered alloys and semimetals, every crystal of over 24 atoms, and those with Pr, Nd or a noble gas.", "properties": {"valence offset": {"bar": "missed, with a mean error in a change of 0.92 eV, against a bar of 0.35 and 1.76 for predicting no change", "least_change_taken_as_resolved": "0.95 eV"}, "conduction offset": {"bar": "missed, with a mean error in a change of 0.70 eV, against a bar of 0.35 and 1.42 for predicting no change", "least_change_taken_as_resolved": "0.95 eV"}}}, "known_limit": "Our DFT code often warns that a k-mesh, which is shifted off Γ, lacks the crystal's symmetry. For 107 bulk crystals with that warning, the HSE06 gaps were within 0.1 eV of VASP's. Its effect on the slabs is untested.", "warnings": ["Nothing tests how far the two crystals would react in time, or whether this interface could be grown. Other faces, endings or oxygen contents can give very different values."], "caution": "Some of these results are doubtful; see the notes after them.", "substrate": {"formula": "NaNO3", "space_group": "R-3c", "lattice_lengths_A": [5.034, 5.034, 15.959], "face": "(0001)", "cells_in_the_ending": 2, "outer_planes_before_relaxing": "NO₃, Na₂ at 1.3 Å, N₂O₆ at 2.7 Å", "on_the_relaxed_bare_face": "each element's outermost atom lies at a depth of 0.0 Å for O, 0.1 Å for N and 1.1 Å for Na", "hse06_gap_eV": 5.13, "r2scan_rvv10_gap_without_spin_orbit_coupling_eV": 3.61, "spin_orbit_coupling_included": false, "bare_ionisation_energy_eV": 8.1, "bare_electron_affinity_eV": 2.97}, "film": {"formula": "SiO2", "space_group": "I-42d", "lattice_lengths_A": [4.886, 4.886, 7.298], "face": "(101)", "cells_in_the_ending": 2, "outer_planes_before_relaxing": "O, O at 0.4 Å, Si₂O at 0.9 Å, O₂ at 2.5 Å", "on_the_relaxed_bare_face": "each element's outermost atom lies at a depth of 0.0 Å for O and 1.2 Å for Si", "note": "The lattice lengths are the unstrained crystal's, and the bare levels the strained film's.", "hse06_gap_eV": 7.83, "r2scan_rvv10_gap_without_spin_orbit_coupling_eV": 6.53, "spin_orbit_coupling_included": false, "bare_ionisation_energy_eV": 9.67, "bare_electron_affinity_eV": 1.84}, "fit": "2 cells of SiO₂(101) on 2 of NaNO₃(0001), with [010] along [11-20], in 43.9 Å² and 130 atoms; the film is strained by +3.0% and −0.7% in the plane and +0.0% along its normal", "values": {"valence_offset_eV": -1.67, "conduction_offset_eV": 1.02, "work_of_separation_J_per_m2": 0.81, "shortest_distance_across_A": 1.7, "interface_dipole_eV": -0.11, "alignment": "straddling (type I), with the lower conduction edge in NaNO₃ and the higher valence edge in NaNO₃"}, "standard_errors": {"valence_offset_eV": 0.2, "conduction_offset_eV": 0.2, "work_of_separation_J_per_m2": 0.18, "interface_dipole_eV": 0.34}, "definitions": {"valence_offset_eV": "The film's valence edge less the substrate's.", "conduction_offset_eV": "The film's conduction edge less the substrate's.", "work_of_separation_J_per_m2": "The energy to part the interface into two relaxed slabs, with the film still strained.", "shortest_distance_across_A": "The shortest distance between an atom of the substrate and one of the film.", "interface_dipole_eV": "How far joining raises the film's levels against the substrate's, from where a common vacuum level puts them.", "standard_errors": "Rough allowances for tied endings or joined cells, a field in a slab, charge in r²SCAN's bands or a semimetal's gap on the k-mesh. They aren't statistical, and leave out the method's own error."}, "search": ["the learned potential PET-MAD, with D3's dispersion, relaxed 64 placings of 2 pairs of endings, and has a work of separation of 1.32 J/m² for this one, against its own bare slabs", "NaNO₃(0001) is made neutral by a partly filled outer plane, and ends, before relaxing and in 2 cells of its face, in NO₃, Na₂ at 1.3 Å, N₂O₆ at 2.7 Å", "SiO₂(101) is made neutral by a partly filled outer plane, and ends, before relaxing and in 2 cells of its face, in O, O at 0.4 Å, Si₂O at 0.9 Å, O₂ at 2.5 Å"], "other_endings": ["with SiO₂ ending in O, Si₂O₂ at 1.6 Å, O₂ at 2.0 Å, Si₂O₂ at 2.5 Å, the search's own cells rank 0.02 J/m² behind in the same DFT, and that pair was taken no further", "another pair of endings ties with the first, in this ranking or in the potential's alone, so its values could have come first"], "bonding": "shortest distance across 1.70 Å (Si–O, the film's atom first); contacts within 1.17 times their covalent radii and 0.7 Å of both atoms' shortest: Si–O 2.3 per nm² at 1.70 Å, O–Na 6.8 per nm² at 2.25–2.66 Å, Si–Na 2.3 per nm² at 3.03 Å", "structure": {"cell_A": [[-2.517, 4.36, 0.0], [-7.552, -4.36, 0.0], [0.0, 0.0, 53.76]], "symbols": "N O O O Na Na N O O O N O O O Na Na N O O O N O O O Na Na N O O O N O O O Na Na N O O O N O O O Na Na N O O O N O O O Na Na N O O O N O O O Na Na N O O O O O O Si Si O O Si Si O O O O O O Si Si O O Si Si O O O O O O Si Si O O Si Si O O O O O O Si Si O O Si Si O O O O O O Si Si O O Si Si O O O", "substrate_atoms": 70, "positions_from_the_learned_potential_A": [[-7.54, 1.29, 6.85], [-7.87, 0.08, 6.82], [-6.34, 1.61, 6.78], [-5.92, -2.2, 6.98], [-5.25, -0.16, 7.86], [-7.33, -4.16, 8.06], [-7.57, -1.44, 9.51], [-6.96, -0.35, 9.54], [-8.81, -1.46, 9.35], [-6.95, -2.51, 9.64], [-2.52, -1.42, 9.19], [-1.89, -0.34, 9.01], [-3.75, -1.39, 9.37], [-4.42, 1.85, 9.17], [-2.55, 1.4, 10.63], [-4.98, -2.84, 10.81], [-5.0, 0.01, 12.12], [-5.65, -1.06, 12.17], [-3.75, -0.01, 12.07], [-5.61, 1.1, 12.09], [-0.03, -0.01, 12.06], [-3.17, 3.27, 11.99], [-8.85, 0.0, 12.09], [-0.67, 1.07, 12.1], [-2.52, -1.45, 13.46], [-7.55, -1.45, 13.46], [-5.03, -2.91, 14.79], [-4.41, -1.82, 14.79], [-6.29, -2.91, 14.79], [-6.92, 0.36, 14.79], [-2.52, 1.45, 14.79], [-1.89, 2.54, 14.79], [-3.78, 1.45, 14.79], [-1.89, 0.36, 14.79], [-0.0, -0.0, 16.12], [-5.03, -0.0, 16.12], [-2.52, -1.45, 17.45], [-5.66, 1.82, 17.45], [-3.78, 2.91, 17.45], [-3.15, -0.36, 17.45], [-7.55, -1.45, 17.45], [-8.18, -2.54, 17.45], [-6.29, -1.45, 17.45], [-8.18, -0.36, 17.45], [-2.52, 1.45, 18.78], [-5.03, -2.91, 18.78], [-5.06, 0.01, 20.12], [-4.44, 1.1, 20.07], [-6.31, -0.0, 20.15], [-4.42, -1.07, 20.13], [-10.06, -0.01, 20.16], [-6.92, -3.28, 20.16], [-1.24, -0.01, 20.16], [-9.43, -1.09, 20.18], [-7.5, -1.47, 21.56], [-5.08, 2.87, 21.49], [-2.53, 1.56, 22.78], [-3.12, 0.47, 22.63], [-1.29, 1.57, 22.92], [-3.18, 2.62, 22.83], [-7.54, 1.4, 22.92], [-8.2, 0.35, 22.87], [-6.29, 1.36, 22.95], [-5.61, -1.85, 22.94], [-0.96, -0.13, 24.53], [-4.75, -0.05, 24.13], [-8.01, -1.25, 25.58], [-7.48, 0.03, 25.65], [-9.2, -1.31, 25.44], [-7.23, -2.18, 25.66], [-4.77, 0.49, 46.98], [-4.43, 2.87, 45.57], [-3.23, 0.77, 44.74], [-4.59, 1.21, 45.65], [-2.13, -0.33, 44.56], [-5.73, 1.0, 44.41], [-0.8, 0.44, 44.06], [-8.15, -3.01, 42.72], [-5.65, 1.41, 42.89], [-7.89, -1.41, 42.85], [-2.79, -1.2, 42.95], [-7.03, 1.08, 42.14], [-1.99, 1.16, 41.9], [-6.98, -3.75, 41.91], [-4.53, 0.68, 41.99], [-8.08, -0.14, 41.84], [-3.09, 0.01, 41.75], [-7.96, -0.74, 40.35], [-2.92, -0.74, 40.35], [-3.09, -0.27, 38.82], [-8.12, -0.27, 38.82], [-2.83, 1.33, 38.72], [-5.35, -3.03, 38.72], [-9.63, -0.54, 38.32], [-4.6, -0.54, 38.32], [-2.06, -1.14, 37.92], [-7.1, -1.14, 37.92], [-3.07, 2.65, 37.82], [-5.59, -1.71, 37.82], [-2.74, 2.27, 36.29], [-5.26, -2.09, 36.29], [-5.43, -1.62, 34.76], [-2.91, 2.74, 34.76], [-5.17, -0.02, 34.66], [-0.13, -0.02, 34.66], [-4.42, 2.47, 34.26], [-6.93, -1.89, 34.26], [-4.4, -2.48, 33.86], [-1.88, 1.88, 33.86], [-5.41, 1.3, 33.76], [-7.93, -3.06, 33.76], [-5.08, 0.92, 32.23], [-7.6, -3.44, 32.23], [-7.81, -3.09, 30.66], [-5.35, 1.39, 30.71], [-7.54, -1.5, 30.52], [-2.62, -1.39, 30.53], [-6.88, 1.05, 30.33], [-1.76, 1.01, 30.12], [-9.31, 0.37, 29.78], [-4.34, 0.54, 29.78], [-7.78, -0.13, 29.72], [-2.85, -0.07, 29.61], [-7.29, -0.41, 28.19], [-2.7, -0.38, 28.04], [-3.59, -0.9, 26.77], [-6.52, 0.39, 27.03], [-6.64, 1.96, 27.21], [-5.03, -0.06, 26.71], [-2.9, -0.79, 25.39]], "relaxed_positions_A": [[-7.54, 1.29, 6.85], [-7.87, 0.08, 6.82], [-6.34, 1.61, 6.78], [-5.92, -2.2, 6.98], [-5.25, -0.16, 7.86], [-7.33, -4.16, 8.06], [-7.57, -1.44, 9.51], [-6.96, -0.35, 9.54], [-8.81, -1.46, 9.35], [-6.95, -2.51, 9.64], [-2.52, -1.42, 9.19], [-1.89, -0.34, 9.01], [-3.75, -1.39, 9.37], [-4.42, 1.85, 9.17], [-2.55, 1.4, 10.63], [-4.98, -2.84, 10.81], [-5.0, 0.01, 12.12], [-5.65, -1.06, 12.17], [-3.75, -0.01, 12.07], [-5.61, 1.1, 12.09], [-0.03, -0.01, 12.06], [-3.17, 3.27, 11.99], [-8.85, 0.0, 12.09], [-0.67, 1.07, 12.1], [-2.52, -1.45, 13.46], [-7.55, -1.45, 13.46], [-5.03, -2.91, 14.79], [-4.41, -1.82, 14.79], [-6.29, -2.91, 14.79], [-6.92, 0.36, 14.79], [-2.52, 1.45, 14.79], [-1.89, 2.54, 14.79], [-3.78, 1.45, 14.79], [-1.89, 0.36, 14.79], [0.0, 0.0, 16.12], [-5.03, 0.0, 16.12], [-2.52, -1.45, 17.45], [-5.66, 1.82, 17.45], [-3.78, 2.91, 17.45], [-3.15, -0.36, 17.45], [-7.55, -1.45, 17.45], [-8.18, -2.54, 17.45], [-6.29, -1.45, 17.45], [-8.18, -0.36, 17.45], [-2.52, 1.45, 18.78], [-5.03, -2.91, 18.78], [-5.06, 0.02, 20.11], [-4.44, 1.1, 20.05], [-6.31, 0.01, 20.15], [-4.44, -1.07, 20.12], [-10.06, -0.02, 20.16], [-6.92, -3.29, 20.15], [-1.24, -0.01, 20.16], [-9.44, -1.1, 20.17], [-7.5, -1.47, 21.52], [-5.09, 2.86, 21.46], [-2.53, 1.57, 22.76], [-3.12, 0.48, 22.59], [-1.29, 1.58, 22.92], [-3.2, 2.63, 22.81], [-7.55, 1.39, 22.9], [-8.21, 0.35, 22.85], [-6.29, 1.36, 22.94], [-5.61, -1.85, 22.91], [-0.93, -0.12, 24.5], [-4.76, -0.06, 24.09], [-7.97, -1.25, 25.52], [-7.43, 0.03, 25.6], [-9.17, -1.3, 25.4], [-7.21, -2.18, 25.54], [-4.79, 0.51, 46.97], [-4.46, 2.88, 45.57], [-3.26, 0.79, 44.74], [-4.62, 1.22, 45.64], [-2.16, -0.31, 44.56], [-5.75, 1.02, 44.41], [-0.82, 0.46, 44.06], [-8.18, -3.0, 42.71], [-5.68, 1.43, 42.89], [-7.92, -1.4, 42.85], [-2.81, -1.19, 42.95], [-7.06, 1.1, 42.13], [-2.02, 1.17, 41.9], [-7.01, -3.74, 41.91], [-4.55, 0.7, 41.99], [-8.1, -0.12, 41.84], [-3.12, 0.02, 41.75], [-7.98, -0.73, 40.35], [-2.95, -0.73, 40.35], [-3.12, -0.25, 38.82], [-8.15, -0.25, 38.82], [-2.86, 1.34, 38.72], [-5.37, -3.02, 38.72], [-9.66, -0.52, 38.32], [-4.62, -0.52, 38.32], [-2.09, -1.12, 37.92], [-7.12, -1.12, 37.92], [-3.1, 2.67, 37.82], [-5.62, -1.69, 37.82], [-2.77, 2.28, 36.29], [-5.29, -2.08, 36.29], [-5.45, -1.6, 34.76], [-2.94, 2.76, 34.76], [-5.19, -0.0, 34.66], [-0.16, -0.0, 34.66], [-4.44, 2.49, 34.25], [-6.96, -1.87, 34.25], [-4.43, -2.47, 33.85], [-1.91, 1.89, 33.85], [-5.44, 1.32, 33.76], [-7.95, -3.04, 33.76], [-5.11, 0.93, 32.22], [-7.62, -3.43, 32.22], [-7.82, -3.08, 30.65], [-5.36, 1.4, 30.71], [-7.52, -1.5, 30.5], [-2.64, -1.37, 30.54], [-6.88, 1.06, 30.31], [-1.76, 1.02, 30.11], [-9.32, 0.36, 29.79], [-4.34, 0.57, 29.78], [-7.78, -0.13, 29.69], [-2.86, -0.06, 29.61], [-7.32, -0.39, 28.16], [-2.7, -0.39, 28.04], [-3.6, -0.89, 26.76], [-6.53, 0.4, 26.99], [-6.64, 1.97, 27.19], [-5.02, -0.04, 26.74], [-2.9, -0.74, 25.38]], "largest_force_eV_per_A": 0.206}, "notes_on_the_results": {"warnings": ["NaNO₃'s bare levels, and so the dipole, are those of its partly filled plane, and may be far from a real surface's. So may the line-up, where the crystals hardly bond.", "The slab of SiO₂ carries a field, by which its levels are put 0.56 eV higher at the interface than in its middle. The values are less sure for that.", "Alone, the slab of SiO₂ has states deep in its gap, as a face that isn't fully reconstructed does. Its bare levels, the dipole and the work may therefore be far from a real surface's, and so may the line-up where the crystals hardly bond.", "The joined cell has rearranged, moving an atom of Si in SiO₂ by 1.4 Å, and another search could end elsewhere.", "Alone, the slab of SiO₂ has rearranged, moving an atom of O by 3.1 Å. Its bare levels are that slab's, and the work is measured against it.", "The joined cell is the search's own, and wasn't started again from the lower bare film, so it may not be the lowest. A lower one would have a higher work, and could have another line-up and dipole.", "The comparison with measurements had each search's own bare slabs and joined cell, so it doesn't test a work that is found this way."]}, "run_times": ["structure search with the learned potential PET-MAD and D3 (130 atoms): 581 s on 16 vCPUs (AMD EPYC).", "r²SCAN+rVV10 potentials and edges of a bulk crystal in our DFT code, 2 runs (6 to 10 atoms): 6 s each on 16 vCPUs (AMD EPYC).", "HSE06 band edges of a bulk crystal in our DFT code, 2 runs (6 to 10 atoms): 7 to 8 s each on 16 vCPUs (AMD EPYC).", "r²SCAN+rVV10 relaxation of a slab in our DFT code, 5 runs (60 to 130 atoms): 190 to 686 s each on 16 vCPUs (Intel Xeon).", "r²SCAN+rVV10 single point of a slab in our DFT code, 5 runs (60 to 130 atoms): 26 to 136 s each on 16 vCPUs (Intel Xeon).", "r²SCAN+rVV10 relaxation of the film that starts from the table's slab in our DFT code (60 atoms): 99 s on 16 vCPUs (Intel Xeon).", "r²SCAN+rVV10 single point of the film that starts from the table's slab in our DFT code (60 atoms): 76 s on 16 vCPUs (Intel Xeon).", "HSE06 band edges of NaNO₃, at listed points and over the zone, in our DFT code (10 atoms): 10 s on 16 vCPUs (AMD EPYC).", "HSE06 band edges of SiO₂, at listed points and over the zone, in our DFT code (6 atoms): 9 s on 16 vCPUs (AMD EPYC)."]}